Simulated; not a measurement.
{"reaction": "WH(O)2Cl + SiH4 → WH2(O)2 + SiH3Cl", "what": "Exchange of ligands in the gas: Cl on W changes places with H on the Si of SiH4.", "about": "One reaction of two uncharged molecules in the gas. The first is a precursor for atomic layer or chemical vapour deposition, a fragment of one or the product of its earlier exchanges, and the other a co-reactant, etchant, by-product or radical that it may meet. Such reactions run where doses overlap, and are only analogues of those on a surface. The reaction was listed by rule, so the same pair may react faster in another way, and its molecules may never have been made. Each is taken as a monomer, though some, such as BH3 and many of Al's, dimerise. Formulas show which atoms are joined, and no multiple bonds.", "method": {"program": "PySCF 2.15.1, in Gaussian basis sets with density fitting. Elements beyond Kr have scalar-relativistic core potentials, and lighter ones no relativity.", "search": "The learned potential OrbMol-v2 searched each molecule's shapes, conformers and spins. It sought the path from random guesses with the bonds half made, and by drawing the free molecules together, and followed each saddle down on both sides. Isomers of one complex are taken to interconvert freely.", "structures": "The lowest few forms of each molecule and the lowest path's saddles were relaxed in ωB97X-D3(BJ), in def2-TZVP with def2-SVP on C and H. So were that path's intermediates, and the reactants' complex and the deepest one where the potential binds them by over 34 kJ/mol, in one whole spin. That functional also gave the harmonic vibrations (by finite differences), the dipoles, the Mayer bond orders and the Hirshfeld charges, whose free atoms are spherical, spin-restricted Hartree–Fock ones.", "energies": "Single points on those structures in def2-TZVPD, with no counterpoise correction. ωB97M-V is the main method, and each molecule has the spin that is lowest in it. Open shells are unrestricted, and so is a singlet saddle, pair's complex or molecule with a partly filled d shell, where ωB97X-D3(BJ) finds that lower. Those states were tested for stability only in that functional, from which the others start. The d⁰ molecules of Cr, Ru and Os were tested too, unless a doubt says otherwise, but are taken as open shells only where all four functionals prefer that by 8 kJ/mol or more, since exact exchange favours it. Other singlet molecules are restricted and untested. r²SCAN has no exact exchange, and usually puts barriers too low. Spin–orbit coupling is left out, but for the levels of free O, OH and halogen atoms, which are from separate first-order PBE0 runs in our DFT code.", "CCSD(T)": "On restricted Hartree–Fock orbitals with a frozen core, in def2-TZVPP, plus MP2's change on going to def2-QZVPP. It isn't extrapolated to a complete basis. Transition metals' outer s and p shells, and the d shells of Ga to Br and In to I, are correlated in these valence bases with no counterpoise correction, which overbinds their saddles and complexes (by up to 26 kJ/mol, or 39%, in a few tests in MP2).", "thermal_terms": "Ideal gases at 1 bar, of rigid rotors with unscaled harmonic vibrations, each in one conformer. The entropy of modes under about 100 cm⁻¹ is damped by Grimme's formula. All the methods share these terms.", "rates": "Transition-state theory from the free reactants over each saddle, with Eckart's tunnelling. That is in series with their meeting, as hard spheres 5 Å across, and with the products' parting, by detailed balance with such a meeting (or for a single product, with its falling apart at kT/h). They're forward rates, in the limit of high pressure, with any complex in a steady state. An error of 10 kJ/mol changes one eightfold at 300 °C. The shared entropies' error can be tenfold too, and isn't in the spread."}, "known_errors": ["Against measurements on small molecules, ωB97M-V missed three of our five marks. Its reaction enthalpies are off by 7 kJ/mol on average (8%) in 27 cases with no transition metal, which passed, and by 20 (24%) in 14 with one, which missed. Its 16 rates of abstraction are off threefold on average, which passed. Its 12 other rates are off twentyfold, and their changes between like cases by 106%, which missed. The worst are its only two of transition metals: Ti(NMe2)4 with NH3 is ten million times too slow, for no known reason, and Fe(CO)4 with H2, which changes spin, 20,000 times too fast. Its 20 activation energies are off by 7 kJ/mol (42%), which missed. In that order CCSD(T), which lacks that Ti case, is off by 6%, 16%, elevenfold, eightfold and 21%. Four more cases have no calculated rate. Nearly all the rates are of silanes and germanes, and none is of Mo, W, Ru, Rh or Ir, nor of an exchange between centres, a silylation, an addition to an oxo or a transfer of O.", "In 47 random cases with a rate, most of them small, a separate search from other random starts gave one over ten times higher in 1 (2%), by 300,000 times, and over ten times lower in 2.", "DFT refines only the potential's lowest saddle for a stage, unless that fails. "], "molecules": {"WH(O)2Cl": {"spin": "singlet", "reacting_bonds": ["W–Cl 2.26 Å, order 1.08"], "charges_e": ["W +0.77"], "dipole_D": 2.14, "symmetry_number": 1}, "SiH4": {"spin": "singlet", "reacting_bonds": ["Si–H 1.48 Å, order 0.96"], "charges_e": ["Si +0.29"], "dipole_D": 0.0, "symmetry_number": 12}, "WH2(O)2": {"spin": "singlet", "reacting_bonds": ["W–H 1.73 Å, order 0.97"], "charges_e": ["W +0.78"], "dipole_D": 2.79, "symmetry_number": 2}, "SiH3Cl": {"spin": "singlet", "reacting_bonds": ["Si–Cl 2.05 Å, order 1.13"], "charges_e": ["Si +0.34"], "dipole_D": 1.34, "symmetry_number": 3}}, "reaction_enthalpy_at_298_K_kJ_mol": {"ωB97M-V": 62.2, "PW6B95-D3(BJ)": 68.6, "PBE0-D3(BJ)": 67.6, "r²SCAN-D4": 73.0, "CCSD(T)": 69.0, "range": "10.8 kJ/mol, 16% of their mean size", "signs": "agree"}, "of_which_zero_point_kJ_mol": 1.6, "reaction_entropy_at_298_K_J_mol_K": 6.9, "ωB97M-V_reaction_free_energy_at_1_bar_kJ_mol": {"100 °C": 59.6, "200 °C": 59.0, "300 °C": 58.3, "400 °C": 57.7}, "paths": [{"whole_spin": "singlet", "tries": 192, "path": "The lowest found. A lower one may exist.", "stages": [{"saddle_between": "the reactants' complex and the products' complex, by descents in DFT", "imaginary_mode_cm-1": "332i", "enthalpy_over_the_free_reactants_at_298_K_kJ_mol": {"ωB97M-V": 96.9, "PW6B95-D3(BJ)": 93.1, "PBE0-D3(BJ)": 88.9, "r²SCAN-D4": 96.4, "CCSD(T)": 99.0, "range": "10.1 kJ/mol, 11% of their mean size", "signs": "agree"}, "of_which_zero_point_kJ_mol": 7.9, "entropy_at_298_K_J_mol_K": -142.1, "parting": ["W–Cl 2.51 Å, order 0.54", "Si–H 1.70 Å, order 0.45"], "forming": ["W–H 1.81 Å, order 0.46", "Si–Cl 2.37 Å, order 0.62"], "other_bonds_between_the_two": ["W–Si 3.11 Å, order 0.19"], "charge_on_the_first_reactants_atoms_e": -0.09, "structure_Å": "W 0.00 0.00 0.00; Cl -2.43 -0.61 0.17; H -0.49 -0.33 -1.61; O 1.32 -1.06 0.12; O 0.53 1.60 -0.14; Si -2.05 0.29 2.33; H -2.07 1.71 1.95; H -0.50 -0.09 1.74; H -3.39 -0.26 2.64; H -1.29 0.10 3.60"}], "lowest_complexes_found": [{"what": "the products' complex", "enthalpy_over_the_free_reactants_at_298_K_kJ_mol": {"ωB97M-V": 29.1, "PW6B95-D3(BJ)": 33.1, "PBE0-D3(BJ)": 30.4, "r²SCAN-D4": 39.0, "range": "9.9 kJ/mol, 30% of their mean size", "signs": "agree"}, "entropy_at_298_K_J_mol_K": -128.6, "parting": ["W–Cl 2.69 Å, order 0.32", "Si–H 2.63 Å, order 0.03"], "forming": ["W–H 1.74 Å, order 0.92", "Si–Cl 2.11 Å, order 0.94"], "charge_on_the_first_reactants_atoms_e": -0.12}]}], "rates": {"°C": [100, 200, 300, 400], "log10_rate_constant_cm3_per_molecule_and_s": {"ωB97M-V": [-27.4, -24.5, -22.5, -21.1], "PW6B95-D3(BJ)": [-26.9, -24.0, -22.1, -20.8], "PBE0-D3(BJ)": [-26.3, -23.6, -21.8, -20.5], "r²SCAN-D4": [-27.4, -24.4, -22.5, -21.1], "CCSD(T)": [-27.7, -24.7, -22.7, -21.3], "range": [1.4, 1.1, 0.9, 0.8]}, "ωB97M-V_log10_chance_per_collision": [-18.0, -15.1, -13.2, -11.8], "ωB97M-V_limited_at_300_°C_by": "a saddle", "ωB97M-V_tunnelling_factor_at_the_highest_saddle": [1.1, 1.0, 1.0, 1.0]}, "run_times": ["search over shapes, conformers and spins, with the learned potential OrbMol-v2, 4 runs (5 atoms): 12 to 21 s each on 4 vCPUs (AMD EPYC, Intel Xeon).", "ωB97X-D3(BJ) relaxations and vibrations, and single points in four functionals, in PySCF (5 atoms): 89 s on 8 vCPUs (Intel Xeon).", "ωB97X-D3(BJ) relaxations and vibrations, and single points in four functionals, in PySCF, 3 runs (5 atoms): 24 to 74 s each on 4 vCPUs (AMD EPYC).", "search for a reaction's path, with the learned potential OrbMol-v2, 2 runs (10 atoms): 138 to 398 s each on 16 vCPUs (AMD EPYC).", "ωB97X-D3(BJ) saddle search and vibrations, and single points in four functionals, in PySCF (10 atoms): 1,548 s on 8 vCPUs (AMD EPYC).", "ωB97X-D3(BJ) relaxation of a complex, its vibrations, and single points in four functionals, in PySCF (10 atoms): 339 s on 8 vCPUs (AMD EPYC).", "CCSD(T) in a triple-zeta basis, and MP2 in that and a quadruple-zeta one, in PySCF (10 atoms): 1,466 s on 16 vCPUs (AMD EPYC).", "CCSD(T) in a triple-zeta basis, and MP2 in that and a quadruple-zeta one, in PySCF (5 atoms): 80 s on 8 vCPUs (AMD EPYC).", "CCSD(T) in a triple-zeta basis, and MP2 in that and a quadruple-zeta one, in PySCF, 3 runs (5 atoms): 24 to 81 s each on 4 vCPUs (AMD EPYC)."]}